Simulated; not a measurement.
{"formula": "Cu2Cr3GeS8", "space_group": "R-3m", "property": "Bader charges", "method": {"name": "r²SCAN, with Bader's analysis of the density", "program": "our DFT code", "known_error": "In our tests on over 100 crystals, our DFT code's and VASP's mean charges of an element differed by 0.01 e in the median, and by about 0.3 e at most, in perchlorates, where our DFT code's match a calculation with all the electrons."}, "notes": ["A Bader charge is not an oxidation state: in a salt it's usually smaller, and in an alloy it also counts how the atoms share the space.", "Our own script averages the atoms' charges, and gives any maximum of the density on a bond between two like atoms of a non-metal or metalloid to those atoms.", "Electrons between the atoms, as in an electride, count as an atom's unless the density has a maximum there.", "The remaining notes are on the crystal's structure and ground state.", "Without a U, r²SCAN can turn an insulating sulfide or selenide with moments into a metal, as r²SCAN did GaV₄S₈ in our tests, though most such metals had no gap in HSE06 either.", "r²SCAN can give a metal moments that are too large, or that the real one lacks, and can choose the wrong order."], "values": {"mean_charges_e": {"Cu": 0.63, "Cr": 1.4, "Ge": 1.39, "S": -0.86}, "mean_basin_volumes_Å3": {"Cu": 13.5, "Cr": 9.5, "Ge": 11.1, "S": 21.9}}, "structure": {"cell": {"a": 6.971, "c": 17.23}, "sites": [["Cu", "6c", 0, 0, 0.3728], ["Cr", "9d", 0.5, 0, 0.5], ["Ge", "3a", 0, 0, 0], ["S", "6c", 0, 0, 0.2417], ["S", "18h", 0.1578, 0.8422, 0.0867]], "relaxed_in": "r²SCAN", "starting_structure": "a guess, made by putting other elements into another crystal's structure, and relaxing or resizing it with learned potentials"}, "ground_state": {"method": "r²SCAN", "program": "our DFT code", "energy_above_hull_meV_per_atom": 0, "magnetic_order": "antiferromagnetic"}, "run_times": {"this_property": ["Our DFT code, r²SCAN single point with Bader charges (28 atoms, 196 k-points, spin-polarised): 53 s on 16 vCPUs (AMD EPYC)."]}}